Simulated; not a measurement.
{"formula": "ScRu2Si2", "space_group": "Pbcm", "property": "a calculation that gave no result", "of": {"calculation": "magnetocrystalline anisotropy", "settings": {"functional": "r2SCAN", "self-consistent": false}}, "method": {"name": "magnetocrystalline anisotropy, for the crystal as relaxed in r²SCAN", "program": "dft"}, "notes": ["The remaining notes are on the crystal's structure and ground state.", "r²SCAN can give a metal moments that are too large, or that the real one lacks, and can choose the wrong order."], "caution": "The crystal's structure or ground state is in some doubt; see the notes after the results.", "structure": {"cell": {"a": 7.642, "b": 7.327, "c": 5.22}, "sites": [["Sc", "4d", 0.2447, 0.0958, 0.25], ["Ru", "4c", 0.8854, 0.25, 0], ["Ru", "4d", 0.3834, 0.4886, 0.25], ["Si", "4c", 0.542, 0.25, 0], ["Si", "4d", 0.0816, 0.4484, 0.25]], "relaxed_in": "r²SCAN", "starting_structure": "a guess, made by putting other elements into another crystal's structure, and relaxing or resizing it with learned potentials"}, "ground_state": {"method": "r²SCAN", "program": "dft", "energy_above_hull_meV_per_atom": 14, "magnetic_order": "antiferromagnetic"}, "notes_on_the_results": {"notes": ["The anisotropy is not settled, since the spins' response to spin–orbit coupling could not be solved.", "The remaining notes are on the crystal's structure and ground state.", "The ground state leaves out spin–orbit coupling, which is strong on Ru, and can change or remove the moments, and with them the order and any gap."]}, "run_times": {"this_calculation": ["r²SCAN single point with force-theorem magnetic anisotropy (20 atoms, 175 k-points, spin-polarised): 2.1 min on 16 vCPUs (AMD EPYC).", "pymatgen, Ewald sums of magnetic dipoles: 2 s on 4 vCPUs (AMD EPYC).", "r²SCAN single point with force-theorem magnetic anisotropy, stopped by an error (20 atoms, 175 k-points, 1,400-point k-mesh for the non-self-consistent bands, spin-polarised): 11 min on 16 vCPUs (AMD EPYC).", "Together these used 3.5 vCPU-hours."]}}